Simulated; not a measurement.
{"formula": "Zr5Ge3B", "space_group": "P6_3/mcm", "property": "plasma frequency and Fermi velocity", "method": {"name": "r²SCAN", "program": "The DFT code and BoltzTraP2 26.3.1", "known_error": "In our tests on 28 metals, its plasma frequencies missed the measured ones by 13% in the median and were mostly too high, most of all in the magnets Fe and FeSn, at 1.7 and 2.6 times the measured."}, "notes": ["BoltzTraP2 interpolated the bands from 6600 irreducible k-points. The sums over the Fermi surface are at 300 K, without spin–orbit coupling. The plasma frequency is Drude's, unscreened. All electrons are taken to have one mean free path λ, which isn't calculated. Correlations that make electrons heavier are left out."], "structure": {"cell": {"a": 8.132, "c": 5.669}, "sites": [["Zr", "4d", "1/3", "2/3", 0], ["Zr", "6g", 0.2406, 0, 0.25], ["Ge", "6g", 0.6038, 0, 0.25], ["B", "2b", 0, 0, 0]], "relaxed_in": "r²SCAN", "starting_structure": "a guess, made by putting other elements into another crystal's structure, and relaxing or resizing it with learned potentials"}, "values": {"plasma_frequency_eV": 2.79, "rms_fermi_velocity_1e5_m_per_s": 2.93, "resistivity_times_mean_free_path_1e-16_ohm_m2": 20.3, "lowest_plasma_frequency_eV": 2.0, "highest_plasma_frequency_eV": 3.91, "resistivity_times_mean_free_path_along_best_axis_1e-16_ohm_m2": 11.1, "resistivity_times_mean_free_path_along_worst_axis_1e-16_ohm_m2": 34.8}, "ground_state": {"method": "r²SCAN", "program": "dft", "energy_above_hull_meV_per_atom": 20, "magnetic_order": "none"}, "notes_on_the_results": {"notes": ["The plasma frequency is 2.00 eV in the ab plane and 3.91 along c, with a root mean square of 2.79. On their own k-mesh, these sums have 0.62 states per eV and atom at the Fermi level.", "The resistivity times λ is 34.8 × 10⁻¹⁶ Ω m² in the ab plane and 11.1 along c, with a harmonic mean of 20.3."]}, "run_times": {"this_property": ["r²SCAN single point with band energies, 18 runs (18 atoms, 175 k-points): from 10 s (bands at 35 k-points) to 1.8 min (bands at 1,320 k-points) on 16 vCPUs (AMD EPYC), summing to 15 min.", "BoltzTraP2, band interpolation and Boltzmann transport, 6 runs (18 atoms, 8 bands): from 3 s (35 irreducible k-points) to 65 s (2,448 irreducible k-points) on 4 vCPUs (AMD EPYC), summing to 92 s.", "BoltzTraP2, band interpolation and Boltzmann transport (18 atoms, 8 bands, 6,600 irreducible k-points): 5.5 min on 32 vCPUs (AMD EPYC).", "Together these used 7.0 vCPU-hours."]}}